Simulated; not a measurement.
{"series": "Pairs of C on a site of P with a defect on a site of P in zinc-blende InP, at the charge 0", "what_changes": "the partner", "about": "These values are gathered from the members' own records, and the series may have further members that aren't given here. A pair of members is compared in the methods that have both. The methods disagree on it if two put it in opposite orders, each by more than any stated margin, and it's otherwise too close to tell if one is within that margin. Signs are counted likewise. A percentage is null where the mean size is within the margin. Agreement between methods doesn't show that they're right.", "quantities": [{"quantity": "the relaxation volume, in Å³", "methods_and_checks": ["Plane-wave PAW DFT, from supercells' stresses, with each method on its own lattice. Against measurements, and as a share of their mean size, HSE06 missed the volumes of 12 dopants in Si, Ge, GaAs and diamond by 20% on average, the pressure shifts of 16 levels in Si, Ge, GaAs and InP by 19%, and the traceless dipoles of 6 defects in Si and diamond by 26%, with every clear sign right. Most of those levels' shifts are largely the band's own. No other host was checked, and so no oxide or nitride."], "members": [{"member": "O on a site of P", "HSE06": -33.4, "DD-r²SCAN": -33.7, "r²SCAN": -34.1}, {"member": "S on a site of P", "HSE06": -20.8, "DD-r²SCAN": -20.5, "r²SCAN": -20.6}, {"member": "Se on a site of P", "HSE06": -14.9, "DD-r²SCAN": -14.6, "r²SCAN": -14.6}, {"member": "a vacancy of P", "HSE06": -30.2, "DD-r²SCAN": -30.5, "r²SCAN": -30.9}], "agreement": {"margin": 0.7, "all methods": {"on_each_member's_sign": {"agree": 4, "disagree": 0}, "on_each_pair's_order": {"agree": 6, "disagree": 0}}, "DD-r²SCAN against HSE06": {"on_each_member's_sign": {"agree": 4, "disagree": 0}, "on_each_pair's_order": {"agree": 6, "disagree": 0}, "mean_difference": 0.0, "mean_absolute_difference_as_percent_of_the_mean_size": 1.2, "mean_absolute_difference_in_changes_between_members_as_percent_of_their_mean_size": 3.7}, "r²SCAN against HSE06": {"on_each_member's_sign": {"agree": 4, "disagree": 0}, "on_each_pair's_order": {"agree": 6, "disagree": 0}, "mean_difference": -0.225, "mean_absolute_difference_as_percent_of_the_mean_size": 1.9, "mean_absolute_difference_in_changes_between_members_as_percent_of_their_mean_size": 6.0}}}]}